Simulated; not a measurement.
{"formula": "Sr2Pd3Cu", "space_group": "R-3m", "property": "plasma frequency and Fermi velocity", "method": {"name": "r²SCAN", "program": "The DFT code and BoltzTraP2 26.3.1", "known_error": "In our tests on 28 metals, its plasma frequencies missed the measured ones by 13% in the median and were mostly too high, most of all in the magnets Fe and FeSn, at 1.7 and 2.6 times the measured."}, "notes": ["BoltzTraP2 interpolated the bands from 189 irreducible k-points. The sums over the Fermi surface are at 300 K, without spin–orbit coupling. The plasma frequency is Drude's, unscreened. All electrons are taken to have one mean free path λ, which isn't calculated. Correlations that make electrons heavier are left out."], "caution": "The crystal's structure or ground state is in some doubt; see the notes after the results.", "structure": {"cell": {"a": 5.65, "c": 12.867}, "sites": [["Sr", "6c", 0, 0, 0.373], ["Pd", "9d", 0.5, 0, 0.5], ["Cu", "3a", 0, 0, 0]], "relaxed_in": "r²SCAN", "starting_structure": "a guess, made by putting other elements into another crystal's structure, and relaxing or resizing it with learned potentials"}, "values": {"plasma_frequency_eV": 3.91, "rms_fermi_velocity_1e5_m_per_s": 5.48, "resistivity_times_mean_free_path_1e-16_ohm_m2": 18.8, "lowest_plasma_frequency_eV": 3.77, "highest_plasma_frequency_eV": 4.18, "resistivity_times_mean_free_path_along_best_axis_1e-16_ohm_m2": 16.8, "resistivity_times_mean_free_path_along_worst_axis_1e-16_ohm_m2": 19.9}, "ground_state": {"method": "r²SCAN", "program": "dft", "energy_above_hull_meV_per_atom": 0, "magnetic_order": "none"}, "notes_on_the_results": {"notes": ["The plasma frequency is 3.77 eV in the ab plane and 4.18 along c, with a root mean square of 3.91. On their own k-mesh, these sums have 0.39 states per eV and atom at the Fermi level.", "The resistivity times λ is 19.9 × 10⁻¹⁶ Ω m² in the ab plane and 16.8 along c, with a harmonic mean of 18.8.", "The remaining notes are on the crystal's structure and ground state.", "Learned potentials relaxed some other structures of this formula and put them higher, and DFT didn't calculate them, so one may still be lower."]}, "run_times": {"this_property": ["r²SCAN single point with band energies, 2 runs (6 atoms, 432 k-points): 16 s (bands at 77 k-points) and 21 s (bands at 189 k-points) on 4 vCPUs (AMD EPYC).", "r²SCAN single point with band energies (6 atoms, 432 k-points, bands at 320 k-points): 10 s on 16 vCPUs (AMD EPYC).", "BoltzTraP2, band interpolation and Boltzmann transport, 2 runs (6 atoms, 4 bands): 6 s (77 irreducible k-points) and 9 s (189 irreducible k-points) on 4 vCPUs (Intel Xeon).", "Together these used 6.1 vCPU-minutes."]}}